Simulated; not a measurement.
{"series": "Adsorption of Hf(NMe2)4 on monoclinic HfO₂(-111), beyond DFT", "what_changes": "how the surface is ended", "about": "These values are gathered from the members' own records, and the series may have further members that aren't given here. A pair of members is compared in the methods that have both. The methods disagree on it if two put it in opposite orders, each by more than any stated margin, and it's otherwise too close to tell if one is within that margin. Signs are counted likewise. A percentage is null where the mean size is within the margin. Agreement between methods doesn't show that they're right.", "quantities": [{"quantity": "adsorption energy, in eV", "methods_and_checks": ["Plane-wave PAW DFT, with one adsorbate in a periodic slab's cell. A learned potential proposed the poses, r²SCAN+rVV10 relaxed the best, and the other functionals took its lowest structure, which they relaxed again on metals and left as it was elsewhere, so another form may be lower in them. Each value is for the lowest structure found in which the adsorbate stays whole, counted from the clean slab and the free adsorbate, and is negative for binding. A member that reacted in every start, or in effect in its lowest structure, is missing. Reactions weren't searched for and no barrier was calculated, so a member with no remark on a lower product may be only metastable too. Members can also differ in their cell, as each one's coverage shows, and unlike surfaces in their slab's thickness and in how fully they're ended. The methods beyond DFT are single points on r²SCAN+rVV10's structures. The RPA takes the whole slab and PBEsol's orbitals, and rSE adds renormalised single excitations. A CCSD(T)-corrected value is RPA+rSE's on the slab, or failing that r²SCAN+rVV10's, plus CCSD(T)'s difference from it on a capped cluster."], "members": [{"member": "bare monoclinic HfO₂(-111)", "note": "0.8 per nm²; Hf bonded to the surface's O at 2.17 Å; in r²SCAN+rVV10 its class is unchecked against measurements; in RPA+rSE its class is unchecked against measurements", "RPA+rSE": -4.06, "RPA": -3.56, "r²SCAN+rVV10": -3.91, "rev-vdW-DF2": -3.16, "RPBE-D3": -3.05, "HSE06-D3": -4.05, "ωB97M-V": -4.24}, {"member": "chlorinated monoclinic HfO₂(-111), with 2.3 terminal Cl and 6.9 bridging Cl per nm²", "note": "0.8 per nm²; no bond to the surface; in r²SCAN+rVV10 its class is unchecked against measurements; in RPA+rSE its class is unchecked against measurements; a value beyond DFT has a doubt", "RPA+rSE": -0.82, "RPA": -0.44, "r²SCAN+rVV10": -0.72, "rev-vdW-DF2": -0.62, "RPBE-D3": -0.72, "HSE06-D3": -0.9, "ωB97M-V": -0.83}, {"member": "fluorinated monoclinic HfO₂(-111), with 18.3 F per nm²", "note": "0.8 per nm²; N bonded to the surface's Hf at 2.19 Å, with 2 Hf–O and 2 Hf–F bonds of the slab opened; counted from a metastable form of the clean slab; in r²SCAN+rVV10 its class is unchecked against measurements; in RPA+rSE its class is unchecked against measurements", "RPA+rSE": -2.66, "RPA": -2.38, "r²SCAN+rVV10": -2.59, "rev-vdW-DF2": -2.04, "RPBE-D3": -1.93, "HSE06-D3": -2.54, "ωB97M-V": -2.75}, {"member": "hydroxylated monoclinic HfO₂(-111), with 2.3 terminal OH and 2.3 bridging OH per nm²", "note": "0.8 per nm²; Hf bonded to the surface's O at 2.14 Å, hydrogen-bonded; the search also met a lower product of a reaction, at -4.08 eV in r²SCAN+rVV10; in r²SCAN+rVV10 its class is unchecked against measurements; in RPA+rSE its class is unchecked against measurements", "RPA+rSE": -3.32, "RPA": -2.73, "r²SCAN+rVV10": -3.12, "rev-vdW-DF2": -2.4, "RPBE-D3": -2.38, "HSE06-D3": -3.15, "ωB97M-V": -3.34}, {"member": "hydroxylated monoclinic HfO₂(-111), with 2.3 terminal OH, 2.3 bridging OH and 2.3 H₂O per nm²", "note": "0.8 per nm²; Hf bonded to the surface's O at 2.34 Å, with 1 Hf–O bond of the slab opened; the search also met a lower product of a reaction, at -4.08 eV in r²SCAN+rVV10; in r²SCAN+rVV10 its class is unchecked against measurements; in RPA+rSE its class is unchecked against measurements", "RPA+rSE": -1.8, "RPA": -1.28, "r²SCAN+rVV10": -1.74, "rev-vdW-DF2": -1.21, "RPBE-D3": -1.37, "HSE06-D3": -1.81, "ωB97M-V": -1.85}], "agreement": {"margin": 0.05, "all methods": {"on_each_member's_sign": {"agree": 5, "disagree": 0}, "on_each_pair's_order": {"agree": 10, "disagree": 0}}, "RPA against RPA+rSE": {"on_each_member's_sign": {"agree": 5, "disagree": 0}, "on_each_pair's_order": {"agree": 10, "disagree": 0}, "mean_difference": 0.454, "mean_absolute_difference_as_percent_of_the_mean_size": 17.9, "mean_absolute_difference_in_changes_between_members_as_percent_of_their_mean_size": 9.5}, "r²SCAN+rVV10 against RPA+rSE": {"on_each_member's_sign": {"agree": 5, "disagree": 0}, "on_each_pair's_order": {"agree": 10, "disagree": 0}, "mean_difference": 0.116, "mean_absolute_difference_as_percent_of_the_mean_size": 4.6, "mean_absolute_difference_in_changes_between_members_as_percent_of_their_mean_size": 4.5}, "rev-vdW-DF2 against RPA+rSE": {"on_each_member's_sign": {"agree": 5, "disagree": 0}, "on_each_pair's_order": {"agree": 10, "disagree": 0}, "mean_difference": 0.646, "mean_absolute_difference_as_percent_of_the_mean_size": 25.5, "mean_absolute_difference_in_changes_between_members_as_percent_of_their_mean_size": 21.9}, "RPBE-D3 against RPA+rSE": {"on_each_member's_sign": {"agree": 5, "disagree": 0}, "on_each_pair's_order": {"agree": 10, "disagree": 0}, "mean_difference": 0.642, "mean_absolute_difference_as_percent_of_the_mean_size": 25.4, "mean_absolute_difference_in_changes_between_members_as_percent_of_their_mean_size": 29.1}, "HSE06-D3 against RPA+rSE": {"on_each_member's_sign": {"agree": 5, "disagree": 0}, "on_each_pair's_order": {"agree": 10, "disagree": 0}, "mean_difference": 0.042, "mean_absolute_difference_as_percent_of_the_mean_size": 3.1, "mean_absolute_difference_in_changes_between_members_as_percent_of_their_mean_size": 7.9}, "ωB97M-V against RPA+rSE": {"on_each_member's_sign": {"agree": 5, "disagree": 0}, "on_each_pair's_order": {"agree": 10, "disagree": 0}, "mean_difference": -0.07, "mean_absolute_difference_as_percent_of_the_mean_size": 2.8, "mean_absolute_difference_in_changes_between_members_as_percent_of_their_mean_size": 5.1}}}]}